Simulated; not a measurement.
{"formula": "Ce2O(PO4)2", "space_group": "Cmce", "property": "magnetic ground state among collinear orders", "method": {"name": "r²SCAN", "program": "dft", "known_error": "On compounds of Ce, Yb and the actinides in our tests, it told rightly whether a magnet has a net moment or is an antiferromagnet in 29 of 41, and gave moments to 30 of 43 that have no magnetic order. Its competing phases and elements may have used any of our builds. Put on one zero, their energies agreed within 0.13 meV per atom in nine of ten, but about one magnetic run in fifty ended in another state."}, "notes": ["The gap in r²SCAN is typically 20 to 30% too narrow, by our tests."], "structure": {"cell": {"a": 7.092, "b": 9.053, "c": 12.637}, "sites": [["Ce", "8f", 0, 0.2069, 0.0698], ["P", "8f", 0, 0.1078, 0.3576], ["O", "4a", 0, 0, 0], ["O", "8f", 0, 0.0587, 0.6237], ["O", "8f", 0, 0.1404, 0.2399], ["O", "16g", 0.1695, 0.1816, 0.4148]], "relaxed_in": "r²SCAN", "starting_structure": "a guess, made by putting other elements into another crystal's structure, and relaxing or resizing it with learned potentials"}, "values": {"magnetic_order": "none", "kind_of_order_is_decided_in_this_method": true, "net_moment_μB_per_formula_unit": 0.0}, "ground_state": {"method": "r²SCAN", "program": "dft", "energy_above_hull_meV_per_atom": 0}, "notes_on_the_results": {"notes": ["No moments survive from a start with parallel spins."]}}